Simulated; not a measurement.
{"reaction": "Ti(CH3)2Cp2 + HI → Ti(CH3)2CpI + CpH", "what": "Protolysis in the gas: the I of HI takes the place of Cp on Ti, and that leaves with its H.", "abbreviations": {"CpH": "cyclopentadiene, C5H6", "Cp": "cyclopentadienyl, C5H5"}, "about": "One reaction of two uncharged molecules in the gas. The first is a precursor for atomic layer or chemical vapour deposition, a fragment of one or the product of its earlier exchanges, and the other a co-reactant, etchant, by-product or radical that it may meet. Such reactions run where doses overlap, and are only analogues of those on a surface. The reaction was listed by rule, so the same pair may react faster in another way, and its molecules may never have been made. Each is taken as a monomer, though some, such as BH3 and many of Al's, dimerise. Formulas show which atoms are joined, and no multiple bonds.", "method": {"program": "PySCF 2.15.1, in Gaussian basis sets with density fitting. Elements beyond Kr have scalar-relativistic core potentials, and lighter ones no relativity.", "search": "The learned potential OrbMol-v2 searched each molecule's shapes, conformers and spins. It sought the path from random guesses with the bonds half made, and by drawing the free molecules together, and followed each saddle down on both sides. Isomers of one complex are taken to interconvert freely.", "structures": "The lowest few forms of each molecule and the lowest path's saddles were relaxed in ωB97X-D3(BJ), in def2-TZVP with def2-SVP on C and H. So were that path's intermediates, and the reactants' complex and the deepest one where the potential binds them by over 34 kJ/mol, in one whole spin. That functional also gave the harmonic vibrations (by finite differences), the dipoles, the Mayer bond orders and the Hirshfeld charges, whose free atoms are spherical, spin-restricted Hartree–Fock ones.", "energies": "Single points on those structures in def2-TZVPD, with no counterpoise correction. ωB97M-V is the main method, and each molecule has the spin that is lowest in it. Open shells are unrestricted, and so is a singlet saddle, pair's complex or molecule with a partly filled d shell, where ωB97X-D3(BJ) finds that lower. Those states were tested for stability only in that functional, from which the others start. The d⁰ molecules of Cr, Ru and Os were tested too, unless a doubt says otherwise, but are taken as open shells only where all four functionals prefer that by 8 kJ/mol or more, since exact exchange favours it. Other singlet molecules are restricted and untested. r²SCAN has no exact exchange, and usually puts barriers too low. Spin–orbit coupling is left out, but for the levels of free O, OH and halogen atoms, which are from separate first-order PBE0 runs in our DFT code.", "thermal_terms": "Ideal gases at 1 bar, of rigid rotors with unscaled harmonic vibrations, each in one conformer. The entropy of modes under about 100 cm⁻¹ is damped by Grimme's formula. All the methods share these terms.", "rates": "Transition-state theory from the free reactants over each saddle, with Eckart's tunnelling. That is in series with their meeting, as hard spheres 5 Å across, and with the products' parting, by detailed balance with such a meeting (or for a single product, with its falling apart at kT/h). They're forward rates, in the limit of high pressure, with any complex in a steady state. An error of 10 kJ/mol changes one eightfold at 300 °C. The shared entropies' error can be tenfold too, and isn't in the spread."}, "known_errors": ["Against measurements on small molecules, ωB97M-V missed three of our five marks. Its reaction enthalpies are off by 7 kJ/mol on average (8%) in 27 cases with no transition metal, which passed, and by 20 (24%) in 14 with one, which missed. Its 16 rates of abstraction are off threefold on average, which passed. Its 12 other rates are off twentyfold, and their changes between like cases by 106%, which missed. The worst are its only two of transition metals: Ti(NMe2)4 with NH3 is ten million times too slow, for no known reason, and Fe(CO)4 with H2, which changes spin, 20,000 times too fast. Its 20 activation energies are off by 7 kJ/mol (42%), which missed. In that order CCSD(T), which lacks that Ti case, is off by 6%, 16%, elevenfold, eightfold and 21%. Four more cases have no calculated rate. Nearly all the rates are of silanes and germanes, and none is of Mo, W, Ru, Rh or Ir, nor of an exchange between centres, a silylation, an addition to an oxo or a transfer of O.", "In 47 random cases with a rate, most of them small, a separate search from other random starts gave one over ten times higher in 1 (2%), by 300,000 times, and over ten times lower in 2.", "DFT refines only the potential's lowest saddle for a stage, unless that fails. "], "molecules": {"Ti(CH3)2Cp2": {"spin": "singlet", "reacting_bonds": ["Ti–C 2.36 Å, order 0.42; summed over that group's 5 donor atoms, 1.91"], "dipole_D": 1.65, "symmetry_number": 2}, "HI": {"spin": "singlet", "reacting_bonds": ["H–I 1.61 Å, order 0.99"], "dipole_D": 0.51, "symmetry_number": 1}, "Ti(CH3)2CpI": {"spin": "singlet", "reacting_bonds": ["Ti–I 2.58 Å, order 1.10"], "dipole_D": 3.32, "symmetry_number": 1}, "CpH": {"spin": "singlet", "reacting_bonds": ["H–C 1.11 Å, order 0.92"], "dipole_D": 0.49, "symmetry_number": 2}}, "reaction_enthalpy_at_298_K_kJ_mol": {"ωB97M-V": -8.8, "PW6B95-D3(BJ)": -3.1, "PBE0-D3(BJ)": -17.9, "r²SCAN-D4": -18.7, "range": "15.6 kJ/mol, 129% of their mean size", "signs": "agree"}, "of_which_zero_point_kJ_mol": 1.7, "reaction_entropy_at_298_K_J_mol_K": 59.2, "ωB97M-V_reaction_free_energy_at_1_bar_kJ_mol": {"100 °C": -30.8, "200 °C": -36.4, "300 °C": -41.9, "400 °C": -47.3}, "paths": [{"whole_spin": "singlet", "tries": 176, "path": "The lowest found. A lower one may exist.", "stages": [{"imaginary_mode_cm-1": "207i", "enthalpy_over_the_free_reactants_at_298_K_kJ_mol": {"ωB97M-V": 100.7, "PW6B95-D3(BJ)": 87.5, "PBE0-D3(BJ)": 76.8, "r²SCAN-D4": 71.5, "range": "29.2 kJ/mol, 35% of their mean size", "signs": "agree"}, "of_which_zero_point_kJ_mol": 1.8, "entropy_at_298_K_J_mol_K": -143.5, "parting": ["Ti–C 2.48 Å, order 0.32; summed over that group's 5 donor atoms, 1.36", "H–I 2.13 Å, order 0.45"], "forming": ["Ti–I 4.22 Å, order 0.09", "H–C 1.26 Å, order 0.52"], "charge_on_the_first_reactants_atoms_e": 0.39, "structure_Å": "Ti 0.00 0.00 0.00; C -1.44 -0.82 -1.33; H -1.62 -0.16 -2.18; H -2.42 -1.00 -0.83; H -1.07 -1.78 -1.72; C 1.50 -0.23 -1.45; H 1.36 0.44 -2.31; H 1.50 -1.27 -1.81; H 2.48 -0.01 -0.99; C -0.42 2.08 -1.04; H -0.39 2.14 -2.13; C 0.68 2.24 -0.17; H 1.72 2.45 -0.45; C 0.23 2.01 1.15; H 0.88 2.04 2.03; C -1.15 1.72 1.10; H -1.80 1.49 1.95; C -1.56 1.76 -0.26; H -2.56 1.56 -0.63; C 1.21 -2.09 0.80; H 2.04 -2.49 0.23; C -0.12 -2.42 0.67; H -0.54 -3.14 -0.04; C -0.89 -1.64 1.62; H -1.98 -1.68 1.73; C -0.03 -0.85 2.34; H -0.29 -0.17 3.15; C 1.34 -1.07 1.85; H 2.10 -1.25 2.61; I 3.77 1.17 1.48; H 2.04 -0.08 1.52"}, {"imaginary_mode_cm-1": "82i", "enthalpy_over_the_free_reactants_at_298_K_kJ_mol": {"ωB97M-V": 113.7, "PW6B95-D3(BJ)": 106.2, "PBE0-D3(BJ)": 104.9, "r²SCAN-D4": 106.3, "range": "8.8 kJ/mol, 8% of their mean size", "signs": "agree"}, "of_which_zero_point_kJ_mol": 11.4, "entropy_at_298_K_J_mol_K": -139.9, "parting": ["Ti–C 2.55 Å, order 0.17; summed over that group's 5 donor atoms, 0.99", "H–I 2.54 Å, order 0.14"], "forming": ["Ti–I 3.77 Å, order 0.32", "H–C 1.13 Å, order 0.77"], "charge_on_the_first_reactants_atoms_e": 0.49, "structure_Å": "Ti 0.00 0.00 0.00; C -0.44 0.52 2.04; H -0.30 1.61 2.17; H 0.27 0.01 2.71; H -1.47 0.27 2.34; C 1.85 0.86 0.45; H 2.43 0.86 -0.49; H 2.35 0.19 1.17; H 1.80 1.87 0.87; C -0.10 1.59 -1.73; H 0.82 1.81 -2.27; C -0.56 2.21 -0.55; H -0.07 3.03 -0.02; C -1.75 1.55 -0.14; H -2.35 1.80 0.73; C -2.02 0.53 -1.07; H -2.87 -0.15 -1.04; C -0.99 0.54 -2.05; H -0.87 -0.13 -2.90; C 0.05 -2.42 -0.83; H 0.06 -3.31 -1.48; C -1.17 -2.30 0.03; H -2.20 -2.35 -0.34; C -0.78 -2.21 1.33; H -1.44 -2.13 2.20; C 0.69 -2.23 1.39; H 1.27 -2.14 2.31; C 1.19 -2.36 0.14; H 2.23 -2.37 -0.19; I 2.24 -0.82 -2.93; H 0.21 -1.64 -1.64"}], "lowest_complexes_found": [{"what": "an intermediate that of the reacting bonds has only the old Ti–C and the new H–C", "enthalpy_over_the_free_reactants_at_298_K_kJ_mol": {"ωB97M-V": 105.8, "PW6B95-D3(BJ)": 96.9, "PBE0-D3(BJ)": 87.9, "r²SCAN-D4": 84.1, "range": "21.7 kJ/mol, 23% of their mean size", "signs": "agree"}, "entropy_at_298_K_J_mol_K": -131.1, "parting": ["Ti–C 2.45 Å, order 0.30; summed over that group's 5 donor atoms, 1.26", "H–I 2.30 Å, order 0.35"], "forming": ["Ti–I 4.25 Å, order 0.10", "H–C 1.19 Å, order 0.64"], "charge_on_the_first_reactants_atoms_e": 0.49}]}], "rates": {"°C": [100, 200, 300, 400], "log10_rate_constant_cm3_per_molecule_and_s": {"ωB97M-V": [-29.7, -26.2, -24.0, -22.4], "PW6B95-D3(BJ)": [-28.6, -25.4, -23.3, -21.8], "PBE0-D3(BJ)": [-28.5, -25.3, -23.1, -21.7], "r²SCAN-D4": [-28.7, -25.4, -23.3, -21.8], "range": [1.2, 0.9, 0.9, 0.7]}, "ωB97M-V_log10_chance_per_collision": [-20.1, -16.7, -14.5, -12.9], "ωB97M-V_limited_at_300_°C_by": "a saddle", "ωB97M-V_tunnelling_factor_at_the_highest_saddle": [1.0, 1.0, 1.0, 1.0]}, "run_times": ["search over shapes, conformers and spins, with the learned potential OrbMol-v2 (29 atoms): 190 s on 16 vCPUs (AMD EPYC).", "ωB97X-D3(BJ) relaxations and vibrations, and single points in four functionals, in PySCF, 2 runs (20 to 29 atoms): 2,369 to 4,002 s each on 8 vCPUs (AMD EPYC, Intel Xeon).", "search over shapes, conformers and spins, with the learned potential OrbMol-v2, 3 runs (2 to 20 atoms): 7 to 89 s each on 4 vCPUs (AMD EPYC, Intel Xeon).", "ωB97X-D3(BJ) relaxations and vibrations, and single points in four functionals, in PySCF, 2 runs (2 to 11 atoms): 11 to 154 s each on 4 vCPUs (AMD EPYC).", "search for a reaction's path, with the learned potential OrbMol-v2, 2 runs (31 atoms): 2,059 to 2,095 s each on 16 vCPUs (AMD EPYC).", "ωB97X-D3(BJ) saddle search and vibrations, and single points in four functionals, in PySCF, 2 runs (31 atoms): 4,381 to 6,220 s each on 16 vCPUs (AMD EPYC).", "ωB97X-D3(BJ) relaxation of a complex, its vibrations, and single points in four functionals, in PySCF (31 atoms): 5,640 s on 16 vCPUs (Intel Xeon)."]}